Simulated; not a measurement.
{"formula": "MnPd7Au4", "space_group": "P-1", "property": "altermagnetism and spin splitting", "method": {"name": "r²SCAN", "program": "dft", "known_error": "Its classing of a given order agreed with a second analysis for all 137 antiferromagnets in our tests, so it is as sure as the calculated order and structure."}, "notes": ["The values leave out spin–orbit coupling.", "The remaining notes are on the crystal's structure and ground state.", "r²SCAN can give a metal moments that are too large, or that the real one lacks, and can choose the wrong order."], "values": {"is_altermagnet": false, "largest_spin_moment_within_a_sphere_μB": 4.28}, "structure": {"cell": {"a": 4.875, "b": 5.63, "c": 7.458, "alpha": 78.48, "beta": 71.12, "gamma": 89.84}, "sites": [["Mn", "1a", 0, 0, 0], ["Pd", "1c", 0, 0.5, 0], ["Pd", "2i", 0.1675, 0.9187, 0.3273], ["Pd", "2i", 0.3289, 0.3276, 0.673], ["Pd", "2i", 0.4999, 0.2463, 0.9996], ["Au", "2i", 0.1703, 0.4203, 0.3309], ["Au", "2i", 0.3302, 0.8332, 0.6697]], "relaxed_in": "r²SCAN", "starting_structure": "a guess, made by putting other elements into another crystal's structure, and relaxing or resizing it with learned potentials"}, "ground_state": {"method": "r²SCAN", "program": "dft", "energy_above_hull_meV_per_atom": 6, "magnetic_order": "antiferromagnetic"}, "notes_on_the_results": {"notes": ["In the calculated order, spins are opposed in all of the Mn–Mn pairs at 4.87 Å and in all at 5.63 Å. The real crystal's pattern can be another.", "It isn't an altermagnet, since a translation takes one spin's atoms to the other's, which makes the two spins' bands the same at every k-point. None of the orders that were searched is one."]}}